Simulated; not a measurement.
{"material": "amorphous Si₅₀Sr₄₁Ti₉ oxide", "family": "silicate, aluminate and oxynitride glasses", "design": {"Al": 0, "Mg": 0, "Sr": 41, "La": 0, "Y": 0, "Sc": 0, "Ta": 0, "Ti": 9, "nitrogen": 0}, "nominal_atomic_percent": {"Si": 19.3, "Sr": 15.83, "Ti": 3.48, "O": 61.39}, "method": "One small cell of this glass, which a learned potential quenched from the melt. r²SCAN in the DFT code relaxed the atoms without spin, in a cell whose volume the potential had set, and HSE06 was run on the result. A gap lies between a cell's highest filled and lowest empty levels at Γ, so tail and defect states count. The formation energy is from the elements' crystals and O₂ and N₂ molecules, with no correction. The quench is many orders of magnitude faster than any real melt's, and the glass has no hydrogen or pores, so a deposited film may be denser or lighter. This composition may crystallise or unmix when it is really melted.", "check_against_measurements": "None of these values has been checked against measurements.", "atoms_in_the_cell": {"O": 48, "Si": 15, "Sr": 12, "Ti": 3}, "shows_crystalline_order": false, "formation_energy_ev_per_atom": -3.145, "r2scan_gap_ev": 3.92, "hse06_gap_ev": 5.251, "relaxation": {"converged": true, "steps": 11, "energy_change_ev": -0.13, "largest_force_left_ev_per_angstrom": 0.014}, "structure_from_the_learned_potential": {"cubic_cell_side_angstrom": 10.502, "positions_angstrom": {"O": [[5.399, 2.583, 3.941], [5.464, 0.973, 7.291], [2.132, 2.442, 2.057], [2.021, 5.665, 5.818], [0.35, 8.381, 7.743], [4.492, 10.436, 9.447], [2.011, 3.068, 6.629], [10.319, 5.722, 1.598], [7.27, 10.226, 8.813], [3.851, 7.866, 9.153], [0.042, 1.562, 8.265], [6.15, 1.885, 9.807], [2.967, 2.789, 9.693], [2.628, 6.676, 2.177], [9.847, 4.76, 4.434], [4.356, 4.859, 2.825], [3.776, 5.126, 0.263], [7.926, 10.092, 4.601], [8.111, 5.73, 7.147], [1.237, 4.706, 10.119], [1.879, 9.618, 9.669], [7.248, 9.377, 0.836], [0.358, 2.465, 3.876], [1.085, 8.673, 4.784], [3.808, 9.173, 1.058], [2.22, 0.444, 3.841], [8.826, 7.835, 3.264], [9.598, 9.461, 9.851], [9.335, 5.521, 9.588], [7.729, 7.7, 5.629], [3.203, 9.865, 5.98], [7.733, 3.666, 8.682], [5.322, 6.953, 1.394], [7.625, 7.652, 9.358], [4.191, 4.239, 5.872], [6.162, 8.477, 3.561], [6.706, 5.36, 4.839], [0.259, 0.483, 2.06], [0.841, 0.575, 6.086], [8.609, 2.256, 0.316], [6.634, 4.115, 0.566], [5.588, 6.654, 6.936], [0.664, 7.367, 10.254], [10.184, 4.219, 7.506], [9.139, 2.407, 5.754], [3.089, 5.001, 8.177], [5.56, 0.253, 2.302], [8.271, 3.024, 3.24]], "Si": [[7.928, 9.091, 9.873], [5.877, 0.624, 8.783], [7.701, 8.537, 4.17], [8.857, 4.746, 8.23], [3.516, 9.172, 9.984], [0.117, 5.836, 0.039], [6.931, 6.344, 6.154], [9.413, 3.206, 4.328], [4.008, 6.045, 1.692], [7.36, 3.001, 10.162], [2.78, 4.37, 9.678], [2.775, 4.496, 6.61], [1.775, 10.077, 5.2], [0.486, 8.696, 9.297], [1.248, 1.419, 2.949]], "Sr": [[5.8, 6.184, 9.425], [0.499, 2.015, 0.04], [8.217, 0.816, 2.307], [5.334, 0.335, 4.865], [1.54, 4.725, 3.231], [3.357, 7.576, 6.827], [0.729, 8.355, 2.338], [10.279, 6.725, 5.861], [2.893, 1.06, 7.812], [8.019, 5.387, 2.423], [4.573, 2.461, 1.371], [9.111, 10.238, 6.846]], "Ti": [[5.232, 4.228, 4.379], [0.195, 2.492, 6.812], [5.592, 9.056, 1.821]]}}, "structure_relaxed_by_dft": {"cubic_cell_side_angstrom": 10.502, "positions_angstrom": {"O": [[5.452, 2.624, 3.914], [5.482, 1.004, 7.304], [2.109, 2.45, 2.04], [2.043, 5.697, 5.9], [0.33, 8.416, 7.757], [4.481, 10.41, 9.412], [1.982, 3.099, 6.731], [10.307, 5.67, 1.571], [7.252, 10.194, 8.806], [3.803, 7.865, 9.16], [10.402, 1.542, 8.228], [6.145, 1.856, 9.83], [2.921, 2.762, 9.71], [2.596, 6.665, 2.161], [9.858, 4.756, 4.461], [4.347, 4.887, 2.855], [3.768, 5.059, 0.309], [7.94, 10.075, 4.6], [8.095, 5.73, 7.148], [1.245, 4.729, 10.081], [1.85, 9.626, 9.693], [7.213, 9.368, 0.814], [0.399, 2.469, 3.919], [1.11, 8.69, 4.838], [3.799, 9.198, 1.074], [2.186, 0.419, 3.791], [8.894, 7.879, 3.223], [9.571, 9.442, 9.881], [9.336, 5.516, 9.578], [7.766, 7.659, 5.578], [3.268, 9.906, 5.928], [7.689, 3.696, 8.701], [5.277, 6.963, 1.363], [7.604, 7.622, 9.356], [4.159, 4.163, 5.873], [6.224, 8.431, 3.507], [6.705, 5.325, 4.847], [0.213, 0.527, 2.057], [0.914, 0.602, 6.099], [8.613, 2.246, 0.276], [6.62, 4.075, 0.608], [5.591, 6.691, 6.896], [0.647, 7.371, 10.262], [10.152, 4.229, 7.493], [9.151, 2.382, 5.745], [3.18, 4.979, 8.216], [5.58, 0.25, 2.35], [8.334, 3.009, 3.218]], "Si": [[7.911, 9.061, 9.859], [5.877, 0.611, 8.788], [7.75, 8.529, 4.14], [8.825, 4.749, 8.231], [3.496, 9.172, 9.998], [0.117, 5.834, 0.022], [6.932, 6.339, 6.136], [9.438, 3.198, 4.334], [3.99, 6.051, 1.69], [7.345, 2.992, 10.167], [2.784, 4.351, 9.696], [2.783, 4.501, 6.666], [1.82, 10.1, 5.191], [0.461, 8.698, 9.312], [1.229, 1.433, 2.936]], "Sr": [[5.741, 6.195, 9.407], [0.486, 1.989, 0.005], [8.2, 0.821, 2.264], [5.439, 0.379, 4.892], [1.521, 4.706, 3.203], [3.356, 7.629, 6.804], [0.77, 8.411, 2.37], [10.295, 6.694, 5.911], [2.962, 1.101, 7.757], [8.028, 5.38, 2.429], [4.556, 2.477, 1.4], [9.161, 10.246, 6.797]], "Ti": [[5.208, 4.244, 4.396], [0.168, 2.507, 6.832], [5.609, 9.072, 1.815]]}}, "run_times": ["a learned potential's quench at 7 K/ps in LAMMPS, 4 melts to a run, 4 runs (399 atoms): 3,502 to 3,577 s each on 4 vCPUs (AMD EPYC).", "a learned potential's quench of 6 small cells in LAMMPS (80 atoms): 230 s on 4 vCPUs (AMD EPYC).", "r²SCAN relaxation, 6 runs (78 to 80 atoms): 44 to 105 s each on 16 vCPUs (AMD EPYC, Intel Xeon).", "r²SCAN single point, 6 runs (78 to 80 atoms): 7 to 32 s each on 16 vCPUs (AMD EPYC, Intel Xeon).", "HSE06 single point, 6 runs (78 to 80 atoms): 30 to 125 s each on 16 vCPUs (AMD EPYC, Intel Xeon)."]}